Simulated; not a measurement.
{"formula": "Ag2Cr3SbS8", "space_group": "R-3m", "property": "Bader charges", "method": {"name": "r²SCAN, with Bader's analysis of the density", "program": "our DFT code", "known_error": "In our tests on over 100 crystals, our DFT code's and VASP's mean charges of an element differed by 0.01 e in the median, and by about 0.3 e at most, in perchlorates, where our DFT code's match a calculation with all the electrons."}, "notes": ["Sites are numbered by element in the order of the structure's list, and are given only where an element's atoms differ by 0.05 e or more.", "A Bader charge is not an oxidation state: in a salt it's usually smaller, and in an alloy it also counts how the atoms share the space.", "Our own script averages the atoms' charges, and gives any maximum of the density on a bond between two like atoms of a non-metal or metalloid to those atoms.", "The values leave out spin–orbit coupling.", "The remaining notes are on the crystal's structure and ground state.", "r²SCAN can choose the wrong magnetic order, or give one to a crystal that really has none."], "caution": "The crystal's structure or ground state is in some doubt; see the notes after the results.", "structure": {"cell": {"a": 7.252, "c": 18.098}, "sites": [["Ag", "6c", 0, 0, 0.3672], ["Cr", "9d", 0.5, 0, 0.5], ["Sb", "3a", 0, 0, 0], ["S", "6c", 0, 0, 0.2333], ["S", "18h", 0.1538, 0.8462, 0.0916]], "relaxed_in": "r²SCAN", "starting_structure": "a guess, made by putting other elements into another crystal's structure, and relaxing or resizing it with learned potentials"}, "values": {"mean_charges_e": {"Ag": 0.46, "Cr": 1.42, "Sb": 1.67, "S": -0.86}, "charges_of_unlike_sites_e": {"S1": -0.91, "S2": -0.84}, "mean_basin_volumes_Å3": {"Ag": 21.2, "Cr": 9.9, "Sb": 15.8, "S": 23.3}}, "ground_state": {"method": "r²SCAN", "program": "our DFT code", "energy_above_hull_meV_per_atom": 0, "magnetic_order": "antiferromagnetic"}, "notes_on_the_results": {"notes": ["The remaining notes are on the crystal's structure and ground state.", "The ground state's band edges weren't searched for again with spin–orbit coupling, so its gap with that may be too wide.", "Calculated moments can open a gap as narrow as this crystal's in one that is really a metal, as r²SCAN's do in TaSe₂, though a real gap may also be wider."]}, "run_times": {"this_property": ["Our DFT code, r²SCAN single point with Bader charges (28 atoms, 200 k-points, spin-polarised): 35 s on 16 vCPUs (AMD EPYC)."]}}